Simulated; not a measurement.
{"formula": "AlCmO3", "space_group": "R-3c", "property": "Bader charges", "method": {"name": "r²SCAN, with Bader's analysis of the density", "program": "our DFT code", "known_error": "In our tests on over 100 crystals, our DFT code's and VASP's mean charges of an element differed by 0.01 e in the median, and by about 0.3 e at most, in perchlorates, where our DFT code's match a calculation with all the electrons."}, "notes": ["A Bader charge is not an oxidation state: in a salt it's usually smaller, and in an alloy it also counts how the atoms share the space.", "Our own script averages the atoms' charges, and gives any maximum of the density on a bond between two like atoms of a non-metal or metalloid to those atoms.", "The values leave out spin–orbit coupling.", "The remaining notes are on the crystal's structure and ground state.", "Nearly all the compounds of Cm from which the hull is built are copies of like elements' compounds, so a missing competing phase is likelier than usual.", "The gap in r²SCAN is typically 20 to 30% too narrow, by our tests.", "With spin–orbit coupling a gap in r²SCAN is usually too narrow, so it needn't be nearer the real one than the gap without.", "r²SCAN can choose the wrong magnetic order, or give one to a crystal that really has none."], "structure": {"cell": {"a": 5.333, "c": 12.881}, "sites": [["Al", "6b", 0, 0, 0], ["Cm", "6a", 0, 0, 0.25], ["O", "18e", 0.4444, 0, 0.25]], "relaxed_in": "r²SCAN", "starting_structure": "a guess, made by putting other elements into another crystal's structure, with its cell estimated from like compounds, by learned potentials and a fit to DFT's volumes"}, "values": {"mean_charges_e": {"Al": 2.6, "Cm": 2.12, "O": -1.57}, "mean_basin_volumes_Å3": {"Al": 3.1, "Cm": 15.6, "O": 11.4}}, "ground_state": {"method": "r²SCAN", "program": "our DFT code", "energy_above_hull_meV_per_atom": 0, "magnetic_order": "antiferromagnetic"}, "run_times": {"this_property": ["Our DFT code, r²SCAN single point with Bader charges (10 atoms, 7×7×7 k-mesh, spin-polarised): 50 s on 4 vCPUs (Intel Xeon)."]}}